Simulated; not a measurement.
{"material": "I4₁/amd YSi₂(001) on I-42d ZnSnAs₂(110)", "family": "metals on semiconductors and insulators", "design": {"substrate": "ZnSnAs2", "film": "YSi2", "fit": 1}, "method": "One abrupt interface between two stoichiometric slabs in vacuum, at 0 K, with the film strained to the substrate. Indices are on the axes of each space group's standard setting. Each crystal was relaxed beforehand in r²SCAN+rVV10 in VASP. The learned potential PET-MAD ranked its faces and endings, and with D3 chose the arrangement, and but for magnetic metals and some other magnets set the film's thinning and inner displacements and each slab's far face, which DFT holds as they are. r²SCAN+rVV10 in our DFT code (PAW, 480 eV, dipole correction) relaxed up to 6 Å on each side of the interface, and the same atoms of each slab alone, for up to three pairs of endings. The values are those of the pair with the highest work of separation less the cost of its two cuts, which is the potential's less what the bare slabs gain in DFT. Band edges are those of the unstrained bulk crystals in HSE06, plus any spin–orbit shift from r²SCAN in VASP, lined up by the atoms' potentials in each slab's middle, and followed to the interface along any field there.", "check_against_measurements": {"summary": "The barriers were compared with published measurements on 249 pairs, whatever face was measured and with a pair's two barriers related by its measured gap, and were 0.45 eV off for electrons and 0.53 for holes (root mean square), with the largest misses on wide gaps. Their differences between two substrates under one metal beat predicting none, though for electrons only narrowly without the gaps of over 5 eV, but those between two metals on one substrate didn't: they were 0.44 eV off against 0.38, though 70% of those measured at 0.2 eV or more had the right sign. The works were compared with those of 62 pairs, mostly from liquid drops on ceramics or glass and then raised by 28% (the median by which the solid metals' calculated surface energies exceed their liquids' measured surface tensions), and were 0.76 J/m² too high on average, most of all on nitrides, SiC and diamond, and their differences were worse than predicting none (1.04 against 0.54 J/m²). The dipole is unchecked. Where two metals' barriers were calculated to differ by 0.65 eV or more, the measured difference was typically a third of that, so a ranking of metals is the calculation's, and may not hold in real contacts. The 25 electron barriers that were calculated at 0.6 eV or less, with 1.5 eV or more for holes, were 0.5 eV too low on average. About a fifth of the library was added after this comparison: most of its magnets, ordered alloys and semimetals, every crystal of over 24 atoms, and those with Pr, Nd or a noble gas. Eleven electron barriers with those metals, seven of them Cr's, were then 0.77 eV off, or 0.43 without Cr on BN, which was 2.2 eV too low. Three more were stopped unfinished.", "properties": {"electron barrier": {"bar": "missed, with an error in a change of substrate of 0.63 eV, against a bar of 0.40 and 1.31 for predicting no change", "least_change_taken_as_resolved": "0.65 eV"}, "hole barrier": {"bar": "missed, with an error in a change of substrate of 0.80 eV, against a bar of 0.40 and 1.71 for predicting no change", "least_change_taken_as_resolved": "0.8 eV"}}, "failed": {"a barrier's change between two metals on one substrate": "an error of 0.44 eV, against a bar of 0.40 and 0.38 for predicting no change", "work of separation": "an error in a change of 1.04 J/m², against a bar of 0.45 and 0.54 for predicting no change"}}, "known_limit": "Against measurements of liquid metals on crystals with a gap, this method's works of separation did worse than predicting no change. They are those of ideal, clean faces, and can be many times the measured ones, above all on diamond, SiC and nitrides. Our DFT code often warns that a k-mesh, which is shifted off Γ, lacks the crystal's symmetry. For 107 bulk crystals with that warning, the HSE06 gaps were within 0.1 eV of VASP's. Its effect on the slabs is untested.", "warnings": ["Nothing tests how far the two crystals would react in time, or whether this interface could be grown. Other faces, endings or oxygen contents can give very different values."], "caution": "Some of these results are doubtful; see the notes after them.", "substrate": {"formula": "ZnSnAs2", "space_group": "I-42d", "lattice_lengths_A": [5.851, 5.851, 11.709], "face": "(110)", "cells_in_the_ending": 1, "outer_planes_before_relaxing": "ZnSnAs₂, ZnSnAs₂ at 2.2 Å", "on_the_relaxed_bare_face": "each element's outermost atom lies at a depth of 0.0 Å for As, 0.7 Å for Sn and 0.8 Å for Zn", "hse06_gap_eV": 0.64, "r2scan_rvv10_gap_without_spin_orbit_coupling_eV": 0.35, "spin_orbit_coupling_included": true, "bare_ionisation_energy_eV": 5.12, "bare_electron_affinity_eV": 4.48}, "film": {"formula": "YSi2", "space_group": "I4_1/amd", "lattice_lengths_A": [3.953, 3.953, 14.593], "face": "(001)", "cells_in_the_ending": 1, "outer_planes_before_relaxing": "Si, Y at 1.2 Å, Si at 2.4 Å", "on_the_relaxed_bare_face": "each element's outermost atom lies at a depth of 0.0 Å for Si and 1.1 Å for Y", "note": "The lattice lengths are the unstrained crystal's, and the bare levels the strained film's.", "bare_work_function_eV": 4.51}, "fit": "6 cells of YSi₂(001) on 2 of ZnSnAs₂(110), with [010] along [1-10], in 96.9 Å² and 160 atoms; the film is strained by +4.7% and −1.3% in the plane and −2.4% along its normal", "values": {"electron_barrier_eV": 0.17, "hole_barrier_eV": 0.47, "work_of_separation_J_per_m2": 1.04, "shortest_distance_across_A": 2.37, "interface_dipole_eV": -0.14}, "standard_errors": {"electron_barrier_eV": 0.2, "hole_barrier_eV": 0.2, "interface_dipole_eV": 0.2}, "definitions": {"electron_barrier_eV": "The substrate's conduction edge less the Fermi level.", "hole_barrier_eV": "The Fermi level less the substrate's valence edge.", "work_of_separation_J_per_m2": "The energy to part the interface into two relaxed slabs, with the film still strained.", "shortest_distance_across_A": "The shortest distance between an atom of the substrate and one of the film.", "interface_dipole_eV": "How far joining raises the film's levels against the substrate's, from where a common vacuum level puts them.", "standard_errors": "Rough allowances for tied endings, a field in a slab, charge in r²SCAN's bands or a semimetal's gap on the k-mesh. They aren't statistical, and leave out the method's own error."}, "search": ["the learned potential PET-MAD, with D3's dispersion, relaxed 32 placings, and has a work of separation of 1.10 J/m² for this one", "ZnSnAs₂ ends, before relaxing and in one cell of its face, in ZnSnAs₂, ZnSnAs₂ at 2.2 Å", "YSi₂ ends, before relaxing and in one cell of its face, in Si, Y at 1.2 Å, Si at 2.4 Å"], "other_endings": [], "bonding": "shortest distance across 2.37 Å (Si–As, the film's atom first); contacts within 1.17 times their covalent radii and 0.7 Å of both atoms' shortest: Si–As 4.1 per nm² at 2.37–2.39 Å, Si–Zn 3.1 per nm² at 2.39–2.60 Å, Si–Sn 2.1 per nm² at 2.66–2.67 Å, Y–As 4.1 per nm² at 2.98–3.07 Å, Y–Sn 1.0 per nm² at 3.15 Å, Y–Zn 1.0 per nm² at 3.27 Å", "structure": {"cell_A": [[4.775, 6.757, 0.0], [-9.562, 6.757, 0.0], [0.0, 0.0, 50.4]], "symbols": "As Zn Sn As As Zn Sn As As Zn Sn As As Zn Sn As As Zn Sn As As Zn Sn As As Zn Sn As As Zn Sn As As Zn Sn As As Zn Sn As As Zn Sn As As Zn Sn As As Zn Sn As As Zn Sn As As Zn Sn As As Zn Sn As As Zn Sn As As Zn Sn As As Zn Sn As As Zn Sn As As Zn Sn As As Zn Sn As Si Y Si Si Y Si Si Y Si Si Y Si Si Y Si Si Y Si Si Y Si Si Y Si Si Y Si Si Y Si Si Y Si Si Y Si Si Y Si Si Y Si Si Y Si Si Y Si Si Y Si Si Y Si Si Y Si Si Y Si Si Y Si Si Y Si Si Y Si Si Y Si", "substrate_atoms": 88, "positions_from_the_learned_potential_A": [[-4.71, 10.83, 7.55], [-6.89, 9.85, 8.22], [-9.19, 6.59, 8.18], [-6.96, 7.55, 7.5], [1.25, 4.32, 9.73], [-6.06, 6.8, 9.68], [-3.58, 10.11, 9.8], [-3.69, 7.49, 9.94], [-7.22, 7.52, 11.77], [-4.78, 13.5, 11.91], [-7.17, 10.14, 11.89], [-4.71, 11.05, 11.99], [-3.53, 7.68, 13.85], [-1.2, 3.38, 13.95], [-5.98, 6.76, 13.95], [1.14, 4.14, 14.05], [-4.84, 10.9, 15.92], [2.39, 3.38, 16.02], [-0.0, 0.0, 16.02], [-7.12, 7.68, 16.12], [1.25, 4.3, 17.99], [-5.98, 6.76, 18.09], [-1.2, 3.38, 18.09], [-3.65, 7.52, 18.19], [-7.23, 7.52, 20.06], [-0.0, 0.0, 20.16], [2.39, 3.38, 20.16], [-4.73, 11.06, 20.25], [-3.53, 7.68, 22.13], [-3.59, 10.14, 22.23], [-5.98, 6.76, 22.23], [1.14, 4.14, 22.32], [-4.87, 10.91, 24.16], [2.37, 3.38, 24.27], [4.75, 6.77, 24.29], [-7.13, 7.69, 24.37], [1.17, 4.33, 26.19], [1.08, 6.74, 26.56], [-1.25, 3.43, 26.45], [-3.59, 7.53, 26.4], [-7.21, 7.56, 27.95], [-0.03, 0.35, 28.31], [2.22, 3.42, 28.37], [-4.9, 11.33, 28.14], [-2.31, 4.08, 7.55], [0.28, 9.85, 8.22], [-2.02, 6.59, 8.18], [0.21, 7.55, 7.5], [-5.92, 4.32, 9.73], [1.11, 6.8, 9.68], [-1.18, 3.35, 9.8], [3.48, 7.49, 9.94], [-0.05, 7.52, 11.77], [-2.39, 6.75, 11.91], [-4.77, 3.39, 11.89], [-2.32, 4.29, 11.99], [-1.14, 0.92, 13.85], [-3.59, 10.14, 13.95], [1.19, 6.76, 13.95], [-1.26, 10.9, 14.05], [-2.45, 4.14, 15.92], [-4.78, 3.38, 16.02], [-2.39, 6.76, 16.02], [0.05, 7.68, 16.12], [-5.92, 4.3, 17.99], [1.19, 6.76, 18.09], [-3.59, 10.14, 18.09], [3.52, 7.52, 18.19], [-0.06, 7.52, 20.06], [-2.39, 6.76, 20.16], [-4.78, 3.38, 20.16], [-2.34, 4.3, 20.25], [-1.14, 0.92, 22.13], [-1.2, 3.38, 22.23], [1.19, 6.76, 22.23], [-1.26, 10.9, 22.32], [-2.46, 4.14, 24.22], [0.02, 10.09, 24.24], [-2.33, 6.74, 24.24], [0.09, 7.66, 24.46], [-5.82, 4.25, 26.21], [-5.86, 6.66, 26.18], [-3.49, 10.16, 26.25], [3.39, 7.59, 26.4], [0.5, 7.04, 29.02], [-2.89, 7.03, 28.66], [-0.08, 10.08, 28.54], [-1.78, 3.82, 29.1], [-3.1, 12.22, 42.9], [-2.69, 9.41, 41.79], [-3.09, 12.22, 40.63], [-1.5, 11.08, 39.36], [-4.29, 10.52, 38.22], [-1.5, 11.09, 37.06], [-2.69, 9.4, 35.93], [-3.09, 12.22, 34.79], [-2.61, 9.35, 33.61], [-4.3, 10.57, 32.46], [-1.61, 11.16, 31.53], [-4.54, 5.67, 29.76], [0.09, 9.97, 42.9], [0.5, 7.15, 41.79], [0.1, 9.97, 40.63], [1.69, 8.83, 39.36], [-1.1, 8.27, 38.22], [1.69, 8.84, 37.06], [0.49, 7.15, 35.93], [0.11, 9.97, 34.75], [0.39, 7.24, 33.59], [-1.16, 8.33, 31.96], [1.65, 8.84, 31.17], [-0.08, 2.38, 29.95], [3.28, 7.72, 42.9], [-5.88, 11.66, 41.79], [3.29, 7.72, 40.63], [-4.69, 13.34, 39.36], [2.09, 6.02, 38.22], [-4.69, 13.34, 37.06], [-5.88, 11.65, 35.93], [3.25, 7.74, 34.76], [-5.93, 11.7, 33.63], [2.02, 6.09, 32.39], [-4.68, 13.32, 31.4], [-6.5, 6.98, 30.1], [-5.49, 8.84, 42.9], [-5.08, 6.03, 41.79], [-5.47, 8.84, 40.63], [-3.89, 7.7, 39.36], [-6.68, 7.14, 38.22], [-3.89, 7.71, 37.06], [-5.08, 6.02, 35.93], [-5.48, 8.84, 34.79], [-5.02, 5.97, 33.61], [-6.71, 7.18, 32.44], [-4.0, 7.78, 31.57], [-2.22, 9.04, 29.75], [-2.3, 6.59, 42.9], [-1.89, 3.78, 41.79], [-2.29, 6.59, 40.63], [-0.7, 5.45, 39.36], [-3.49, 4.89, 38.22], [-0.7, 5.46, 37.06], [-1.89, 3.77, 35.93], [-2.29, 6.57, 34.74], [-1.98, 3.81, 33.57], [-3.53, 4.92, 31.99], [-0.69, 5.5, 31.26], [2.31, 5.94, 30.05], [0.89, 4.34, 42.9], [-8.27, 8.28, 41.79], [0.9, 4.34, 40.63], [-7.07, 9.96, 39.36], [-0.3, 2.64, 38.22], [-7.07, 9.96, 37.06], [-8.27, 8.27, 35.93], [0.86, 4.35, 34.75], [-8.35, 8.3, 33.62], [-0.36, 2.68, 32.29], [-7.07, 9.97, 31.46], [-4.17, 10.31, 30.12]], "relaxed_positions_A": [[-4.71, 10.83, 7.55], [-6.89, 9.85, 8.22], [-9.19, 6.59, 8.18], [-6.96, 7.55, 7.5], [1.25, 4.32, 9.73], [-6.06, 6.8, 9.68], [-3.58, 10.11, 9.8], [-3.69, 7.49, 9.94], [-7.22, 7.52, 11.77], [-4.78, 13.5, 11.91], [-7.17, 10.14, 11.89], [-4.71, 11.05, 11.99], [-3.53, 7.68, 13.85], [-1.2, 3.38, 13.95], [-5.98, 6.76, 13.95], [1.14, 4.14, 14.05], [-4.84, 10.9, 15.92], [2.39, 3.38, 16.02], [0.0, 0.0, 16.02], [-7.12, 7.68, 16.12], [1.25, 4.3, 17.99], [-5.98, 6.76, 18.09], [-1.2, 3.38, 18.09], [-3.65, 7.52, 18.19], [-7.23, 7.52, 20.06], [0.0, 0.0, 20.16], [2.39, 3.38, 20.16], [-4.73, 11.06, 20.25], [-3.53, 7.68, 22.13], [-3.59, 10.14, 22.23], [-5.98, 6.76, 22.23], [1.14, 4.14, 22.32], [-4.87, 10.91, 24.14], [2.36, 3.4, 24.31], [4.75, 6.76, 24.3], [-7.13, 7.7, 24.35], [1.18, 4.34, 26.24], [1.08, 6.75, 26.59], [-1.24, 3.44, 26.47], [-3.58, 7.52, 26.39], [-7.14, 7.6, 27.85], [0.07, 0.36, 28.26], [2.28, 3.42, 28.42], [-4.87, 11.35, 28.05], [-2.31, 4.08, 7.55], [0.28, 9.85, 8.22], [-2.02, 6.59, 8.18], [0.21, 7.55, 7.5], [-5.92, 4.32, 9.73], [1.11, 6.8, 9.68], [-1.18, 3.35, 9.8], [3.48, 7.49, 9.94], [-0.05, 7.52, 11.77], [-2.39, 6.75, 11.91], [-4.77, 3.39, 11.89], [-2.32, 4.29, 11.99], [-1.14, 0.92, 13.85], [-3.59, 10.14, 13.95], [1.19, 6.76, 13.95], [-1.26, 10.9, 14.05], [-2.45, 4.14, 15.92], [-4.78, 3.38, 16.02], [-2.39, 6.76, 16.02], [0.05, 7.68, 16.12], [-5.92, 4.3, 17.99], [1.19, 6.76, 18.09], [-3.59, 10.14, 18.09], [3.52, 7.52, 18.19], [-0.06, 7.52, 20.06], [-2.39, 6.76, 20.16], [-4.78, 3.38, 20.16], [-2.34, 4.3, 20.25], [-1.14, 0.92, 22.13], [-1.2, 3.38, 22.23], [1.19, 6.76, 22.23], [-1.26, 10.9, 22.32], [-2.44, 4.15, 24.23], [0.04, 10.09, 24.23], [-2.32, 6.74, 24.24], [0.11, 7.66, 24.46], [-5.79, 4.21, 26.22], [-5.83, 6.62, 26.11], [-3.48, 10.15, 26.21], [3.39, 7.6, 26.4], [0.46, 7.07, 29.05], [-3.02, 7.11, 28.72], [-0.16, 10.11, 28.63], [-1.82, 3.79, 29.12], [-3.03, 12.17, 43.01], [-2.63, 9.35, 41.89], [-3.02, 12.17, 40.73], [-1.44, 11.03, 39.46], [-4.22, 10.47, 38.33], [-1.44, 11.04, 37.17], [-2.63, 9.35, 36.04], [-3.04, 12.16, 34.94], [-2.62, 9.31, 33.72], [-4.28, 10.54, 32.57], [-1.63, 11.18, 31.63], [-4.71, 5.76, 29.76], [0.15, 9.92, 43.01], [0.56, 7.1, 41.89], [0.17, 9.92, 40.73], [1.75, 8.78, 39.46], [-1.04, 8.22, 38.33], [1.75, 8.78, 37.17], [0.56, 7.09, 36.04], [0.17, 9.91, 34.89], [0.37, 7.22, 33.67], [-1.18, 8.32, 31.96], [1.65, 8.83, 31.27], [-0.11, 2.34, 29.94], [3.34, 7.66, 43.01], [-5.82, 11.61, 41.89], [3.35, 7.66, 40.73], [-4.62, 13.28, 39.46], [2.15, 5.96, 38.33], [-4.62, 13.29, 37.17], [-5.82, 11.6, 36.04], [3.29, 7.69, 34.88], [-5.93, 11.67, 33.73], [2.0, 6.07, 32.43], [-4.68, 13.3, 31.48], [-6.67, 7.08, 30.12], [-5.42, 8.79, 43.01], [-5.02, 5.97, 41.89], [-5.41, 8.79, 40.73], [-3.82, 7.65, 39.46], [-6.61, 7.09, 38.33], [-3.82, 7.66, 37.17], [-5.02, 5.97, 36.04], [-5.42, 8.77, 34.96], [-5.02, 5.96, 33.73], [-6.68, 7.15, 32.55], [-4.03, 7.78, 31.63], [-2.36, 9.16, 29.77], [-2.23, 6.54, 43.01], [-1.83, 3.72, 41.89], [-2.22, 6.54, 40.73], [-0.64, 5.4, 39.46], [-3.42, 4.84, 38.33], [-0.64, 5.41, 37.17], [-1.83, 3.72, 36.04], [-2.23, 6.5, 34.88], [-1.98, 3.8, 33.66], [-3.54, 4.94, 32.0], [-0.71, 5.5, 31.3], [2.31, 6.0, 30.08], [0.95, 4.28, 43.01], [-8.2, 8.23, 41.89], [0.97, 4.29, 40.73], [-7.01, 9.9, 39.46], [-0.24, 2.59, 38.33], [-7.01, 9.91, 37.17], [-8.2, 8.22, 36.04], [0.9, 4.3, 34.87], [-8.35, 8.28, 33.71], [-0.37, 2.67, 32.32], [-7.04, 9.94, 31.55], [-4.35, 10.41, 30.16]], "largest_force_eV_per_A": 0.039}, "notes_on_the_results": {"warnings": ["The Fermi level has reached r²SCAN's own conduction band, whose carriers hold it back, so the barriers are less sure. The edges are read just behind the relaxed atoms.", "The joined cell has rearranged, moving an atom of Si in YSi₂ by 1.7 Å, and another search could end elsewhere.", "The crystals have begun to react or mix, and the values include that. These atoms have lost at least half of their shortest bonds to their own crystal, and are bonded to the other: 1 Zn of ZnSnAs₂ (from As to Si)."]}, "run_times": ["structure search with the learned potential PET-MAD and D3 (160 atoms): 253 s on 16 vCPUs (AMD EPYC).", "r²SCAN+rVV10 potentials and edges of a bulk crystal in our DFT code (8 atoms): 6 s on 16 vCPUs (AMD EPYC).", "HSE06 band edges of a bulk crystal in our DFT code (8 atoms): 9 s on 16 vCPUs (AMD EPYC).", "r²SCAN+rVV10 relaxation of a slab in our DFT code, 3 runs (72 to 160 atoms): 80 to 811 s each on 16 vCPUs (AMD EPYC, Intel Xeon).", "r²SCAN+rVV10 single point of a slab in our DFT code (160 atoms): 433 s on 60 vCPUs (Intel Xeon).", "r²SCAN+rVV10 single point of a slab in our DFT code, 2 runs (72 to 88 atoms): 52 to 184 s each on 16 vCPUs (AMD EPYC, Intel Xeon)."]}